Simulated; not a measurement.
{"material": "P3₁21 AlAsO₄(01-12) on P2₁3 OsSi(100)", "family": "junctions of semiconductors and insulators", "design": {"substrate": "OsSi", "film": "AlAsO4", "fit": 1}, "method": "One abrupt interface between two stoichiometric slabs in vacuum, at 0 K, with the film strained to the substrate. Indices are on the axes of each space group's standard setting. Each crystal was relaxed beforehand in r²SCAN+rVV10 in VASP. The learned potential PET-MAD ranked its faces and endings, and with D3 chose the arrangement, and but for magnetic metals and some other magnets set the film's thinning and inner displacements and each slab's far face, which DFT holds as they are. r²SCAN+rVV10 in our DFT code (PAW, 480 eV, dipole correction) relaxed up to 6 Å on each side of the interface, and the same atoms of each slab alone, for up to three pairs of endings. The values are those of the pair with the highest work of separation less the cost of its two cuts, which is the potential's less what the bare slabs gain in DFT. Band edges are those of the unstrained bulk crystals in HSE06, plus any spin–orbit shift from r²SCAN in VASP, lined up by the atoms' potentials in each slab's middle, and followed to the interface along any field there.", "check_against_measurements": {"summary": "The valence offsets were compared with published measurements on 103 pairs, whatever face was measured, and the conduction offsets on 40, many of them derived from measured gaps. They were 0.91 and 0.93 eV off (root mean square). Half of the valence offsets were within 0.38 eV, but 19 missed by over 1 eV, and the worst by 3.9 eV. Sorted afterwards, those with a face that is said to be made neutral by a partly filled plane, or with a warning of a field, did no better than predicting no change, and those with a gap of over 6 eV were about 1.2 eV off. The work and the dipole are unchecked. About a fifth of the library was added after this comparison: most of its magnets, ordered alloys and semimetals, every crystal of over 24 atoms, and those with Pr, Nd or a noble gas.", "properties": {"valence offset": {"bar": "missed, with a mean error in a change of 0.92 eV, against a bar of 0.35 and 1.76 for predicting no change", "least_change_taken_as_resolved": "0.95 eV"}, "conduction offset": {"bar": "missed, with a mean error in a change of 0.70 eV, against a bar of 0.35 and 1.42 for predicting no change", "least_change_taken_as_resolved": "0.95 eV"}}}, "warnings": ["Nothing tests how far the two crystals would react in time, or whether this interface could be grown. Other faces, endings or oxygen contents can give very different values."], "caution": "Some of these results are doubtful; see the notes after them.", "substrate": {"formula": "OsSi", "space_group": "P2_13", "lattice_lengths_A": [4.744, 4.744, 4.744], "face": "(100)", "cells_in_the_ending": 1, "outer_planes_before_relaxing": "OsSi, OsSi at 1.1 Å, OsSi at 2.5 Å", "on_the_relaxed_bare_face": "each element's outermost atom lies at a depth of 0.0 Å for Si and 0.1 Å for Os", "hse06_gap_eV": 0.79, "r2scan_rvv10_gap_without_spin_orbit_coupling_eV": 0.62, "spin_orbit_coupling_included": true, "bare_ionisation_energy_eV": 4.99, "bare_electron_affinity_eV": 4.2}, "film": {"formula": "AlAsO4", "space_group": "P3_121", "lattice_lengths_A": [4.959, 4.959, 11.207], "face": "(01-12)", "cells_in_the_ending": 1, "outer_planes_before_relaxing": "O₂, AlAsO₂ at 0.9 Å, AlAsO₄ at 1.4 Å, AlAsO₂ at 1.8 Å", "on_the_relaxed_bare_face": "each element's outermost atom lies at a depth of 0.0 Å for O, 0.9 Å for Al and 1.0 Å for As", "note": "The lattice lengths are the unstrained crystal's, and the bare levels the strained film's.", "hse06_gap_eV": 6.23, "r2scan_rvv10_gap_without_spin_orbit_coupling_eV": 4.91, "spin_orbit_coupling_included": true, "bare_ionisation_energy_eV": 9.2, "bare_electron_affinity_eV": 2.97}, "fit": "1 cell of AlAsO₄(01-12) on 3 of OsSi(100), with [2-1-10] along [010], in 67.5 Å² and 228 atoms; the film is strained by +0.8% and −4.3% in the plane and +1.4% along its normal", "values": {"valence_offset_eV": -3.78, "conduction_offset_eV": 1.66, "work_of_separation_J_per_m2": 1.91, "shortest_distance_across_A": 1.65, "interface_dipole_eV": 0.43, "alignment": "straddling (type I), with the lower conduction edge in OsSi and the higher valence edge in OsSi"}, "standard_errors": {}, "definitions": {"valence_offset_eV": "The film's valence edge less the substrate's.", "conduction_offset_eV": "The film's conduction edge less the substrate's.", "work_of_separation_J_per_m2": "The energy to part the interface into two relaxed slabs, with the film still strained.", "shortest_distance_across_A": "The shortest distance between an atom of the substrate and one of the film.", "interface_dipole_eV": "How far joining raises the film's levels against the substrate's, from where a common vacuum level puts them."}, "search": ["the learned potential PET-MAD, with D3's dispersion, relaxed 32 placings, and has a work of separation of 1.97 J/m² for this one", "OsSi ends, before relaxing and in one cell of its face, in OsSi, OsSi at 1.1 Å, OsSi at 2.5 Å", "AlAsO₄ ends, before relaxing and in one cell of its face, in O₂, AlAsO₂ at 0.9 Å, AlAsO₄ at 1.4 Å, AlAsO₂ at 1.8 Å", "AlAsO₄ is chiral, and the search may have laid it in either hand"], "other_endings": [], "bonding": "shortest distance across 1.65 Å (O–Si, the film's atom first); contacts within 1.17 times their covalent radii and 0.7 Å of both atoms' shortest: O–Si 1.5 per nm² at 1.65 Å, O–Os 4.4 per nm² at 2.05–2.30 Å, As–Os 1.5 per nm² at 2.43 Å, Al–Si 1.5 per nm² at 2.65 Å", "structure": {"cell_A": [[4.744, 0.0, 0.0], [0.0, 14.232, 0.0], [0.0, 0.0, 57.6]], "symbols": "Os Si Si Os Os Si Si Os Os Si Si Os Os Si Si Os Os Si Si Os Os Si Si Os Os Si Si Os Os Si Si Os Os Si Si Os Os Si Si Os Os Si Si Os Os Si Si Os Os Si Si Os Os Si Si Os Os Si Si Os Os Si Si Os Os Si Si Os Os Si Si Os Os Si Si Os Os Si Si Os Os Si Si Os Os Si Si Os Os Si Si Os Os Si Si Os Os Si Si Os Os Si Si Os Os Si Si Os Os Si Si Os Os Si Si Os Os Si Si Os O O O O Al As O O Al As O O As Al O O O O O O O O Al As O O Al As O O As Al O O O O O O O O Al As O O Al As O O As Al O O O O O O O O Al As O O Al As O O As Al O O O O O O O O Al As O O Al As O O As Al O O O O O O O O Al As O O Al As O O As Al O O O O", "substrate_atoms": 120, "positions_from_the_learned_potential_A": [[0.49, 1.97, 7.06], [2.91, 2.83, 7.03], [0.39, 4.32, 7.67], [2.87, 0.48, 7.91], [1.84, 2.96, 9.24], [4.3, 1.94, 9.29], [1.98, 0.44, 10.12], [4.17, 4.16, 10.3], [0.57, 1.78, 11.49], [2.78, 2.78, 11.66], [0.41, 4.34, 12.48], [2.97, 0.59, 12.66], [1.78, 2.97, 13.85], [4.34, 1.96, 14.03], [1.96, 0.41, 14.85], [4.15, 4.15, 15.03], [0.59, 1.78, 16.22], [2.78, 2.78, 16.4], [0.41, 4.34, 17.22], [2.97, 0.59, 17.41], [1.78, 2.97, 18.59], [4.34, 1.96, 18.78], [1.96, 0.41, 19.59], [4.15, 4.15, 19.78], [0.59, 1.78, 20.96], [2.78, 2.78, 21.15], [0.41, 4.34, 21.96], [2.97, 0.59, 22.15], [1.78, 2.97, 23.33], [4.34, 1.96, 23.52], [1.96, 0.41, 24.34], [4.16, 4.16, 24.5], [0.57, 1.78, 25.68], [2.74, 2.83, 25.86], [0.37, 4.32, 26.75], [2.93, 0.62, 26.74], [1.8, 2.87, 28.04], [4.3, 1.94, 28.37], [1.84, 0.48, 28.96], [4.17, 4.42, 29.1], [0.49, 6.71, 7.06], [2.91, 7.57, 7.03], [0.39, 9.06, 7.67], [2.87, 5.22, 7.91], [1.84, 7.7, 9.24], [4.3, 6.68, 9.29], [1.98, 5.18, 10.12], [4.17, 8.9, 10.3], [0.57, 6.52, 11.49], [2.78, 7.53, 11.66], [0.41, 9.08, 12.48], [2.97, 5.34, 12.66], [1.78, 7.71, 13.85], [4.34, 6.71, 14.03], [1.96, 5.15, 14.85], [4.15, 8.89, 15.03], [0.59, 6.52, 16.22], [2.78, 7.53, 16.4], [0.41, 9.08, 17.22], [2.97, 5.34, 17.41], [1.78, 7.71, 18.59], [4.34, 6.71, 18.78], [1.96, 5.15, 19.59], [4.15, 8.89, 19.78], [0.59, 6.52, 20.96], [2.78, 7.53, 21.15], [0.41, 9.08, 21.96], [2.97, 5.34, 22.15], [1.78, 7.71, 23.33], [4.34, 6.71, 23.52], [1.96, 5.15, 24.33], [4.16, 8.89, 24.53], [0.56, 6.51, 25.69], [2.75, 7.54, 25.87], [0.38, 9.05, 26.77], [2.91, 5.34, 26.78], [1.82, 7.61, 28.05], [4.31, 6.72, 28.41], [1.76, 5.22, 28.91], [4.26, 9.07, 29.15], [0.49, 11.46, 7.06], [2.91, 12.31, 7.03], [0.39, 13.81, 7.67], [2.87, 9.97, 7.91], [1.84, 12.44, 9.24], [4.3, 11.43, 9.29], [1.98, 9.93, 10.12], [4.17, 13.65, 10.3], [0.57, 11.26, 11.49], [2.78, 12.27, 11.66], [0.41, 13.82, 12.48], [2.97, 10.08, 12.66], [1.78, 12.45, 13.85], [4.34, 11.45, 14.03], [1.96, 9.9, 14.85], [4.15, 13.64, 15.03], [0.59, 11.27, 16.22], [2.78, 12.27, 16.4], [0.41, 13.82, 17.22], [2.97, 10.08, 17.41], [1.78, 12.45, 18.59], [4.34, 11.45, 18.78], [1.96, 9.9, 19.59], [4.15, 13.64, 19.78], [0.59, 11.27, 20.96], [2.78, 12.27, 21.15], [0.41, 13.82, 21.96], [2.97, 10.08, 22.15], [1.78, 12.45, 23.33], [4.34, 11.45, 23.52], [1.97, 9.89, 24.34], [4.17, 13.64, 24.5], [0.58, 11.24, 25.7], [2.77, 12.26, 25.85], [0.43, 13.81, 26.71], [2.92, 10.08, 26.86], [1.85, 12.4, 28.01], [4.37, 11.46, 28.3], [1.68, 10.01, 28.99], [4.21, 13.8, 29.0], [4.13, 10.12, 50.15], [2.78, 3.75, 50.57], [1.59, 12.48, 49.64], [4.7, 5.55, 49.63], [4.61, 1.33, 48.33], [3.11, 8.98, 49.28], [2.05, 7.69, 49.7], [3.83, 14.14, 49.03], [0.67, 10.96, 49.18], [3.6, 4.29, 49.29], [4.32, 8.27, 48.39], [1.48, 0.96, 48.83], [2.24, 13.7, 48.69], [0.65, 6.89, 48.78], [4.41, 3.01, 48.43], [2.02, 10.03, 48.55], [2.63, 4.81, 47.95], [4.66, 11.51, 47.7], [2.25, 13.38, 47.02], [0.39, 6.28, 47.12], [4.44, 1.02, 46.36], [2.09, 8.1, 46.2], [2.71, 4.19, 46.33], [0.34, 11.18, 46.12], [4.39, 9.73, 45.65], [1.91, 2.59, 45.92], [3.43, 13.77, 45.79], [1.16, 6.78, 45.74], [1.96, 10.99, 45.73], [4.26, 3.73, 45.62], [0.37, 2.33, 45.33], [2.71, 9.45, 45.33], [2.14, 5.5, 45.31], [4.5, 12.5, 45.28], [0.15, 7.1, 44.43], [2.54, 14.2, 44.36], [0.17, 1.99, 43.69], [2.53, 9.08, 43.62], [2.12, 3.69, 42.77], [4.51, 10.68, 42.74], [0.34, 6.73, 42.72], [2.74, 13.86, 42.72], [1.98, 12.42, 42.34], [4.34, 5.19, 42.31], [1.17, 2.3, 42.3], [3.51, 9.41, 42.3], [4.34, 13.63, 42.28], [1.98, 6.41, 42.25], [2.74, 4.96, 41.87], [0.34, 12.09, 41.87], [4.51, 8.14, 41.86], [2.13, 0.9, 41.83], [2.53, 9.73, 40.97], [0.17, 2.61, 40.9], [2.54, 4.62, 40.24], [0.15, 11.71, 40.17], [4.49, 6.33, 39.31], [2.14, 13.32, 39.28], [2.71, 9.37, 39.27], [0.37, 2.26, 39.27], [4.35, 0.82, 38.88], [1.97, 7.83, 38.85], [3.54, 4.93, 38.84], [1.14, 12.04, 38.84], [1.97, 2.03, 38.83], [4.35, 9.04, 38.8], [0.37, 7.6, 38.42], [2.71, 0.49, 38.41], [2.14, 10.77, 38.4], [4.5, 3.53, 38.37], [0.15, 12.36, 37.52], [2.54, 5.24, 37.44], [0.17, 7.26, 36.78], [2.53, 0.12, 36.71], [2.18, 8.97, 35.78], [4.47, 1.74, 35.87], [0.34, 12.04, 35.81], [2.79, 4.91, 35.83], [2.06, 3.45, 35.4], [4.34, 10.51, 35.31], [1.2, 7.57, 35.39], [3.47, 0.47, 35.38], [4.41, 4.69, 35.47], [1.97, 11.71, 35.23], [2.74, 10.27, 34.89], [0.39, 3.13, 35.07], [4.43, 13.4, 34.95], [2.22, 6.21, 34.94], [2.37, 0.84, 34.17], [0.43, 7.96, 33.84], [2.63, 9.86, 33.25], [0.11, 2.8, 33.39], [4.45, 11.64, 31.91], [1.98, 4.41, 32.21], [2.45, 0.44, 32.46], [0.55, 7.43, 32.26], [4.4, 6.03, 32.14], [1.7, 13.26, 31.76], [3.58, 10.18, 31.83], [0.92, 3.13, 31.98], [2.05, 7.12, 31.58], [4.15, 0.14, 32.25], [0.07, 13.18, 31.23], [2.96, 5.54, 31.31], [1.82, 1.79, 31.48], [4.64, 8.75, 31.35], [4.38, 3.5, 30.95], [2.7, 10.01, 30.3]], "relaxed_positions_A": [[0.49, 1.97, 7.06], [2.91, 2.83, 7.03], [0.39, 4.32, 7.67], [2.87, 0.48, 7.91], [1.84, 2.96, 9.24], [4.3, 1.94, 9.29], [1.98, 0.44, 10.12], [4.17, 4.16, 10.3], [0.57, 1.78, 11.49], [2.78, 2.78, 11.66], [0.41, 4.34, 12.48], [2.97, 0.59, 12.66], [1.78, 2.97, 13.85], [4.34, 1.96, 14.03], [1.96, 0.41, 14.85], [4.15, 4.15, 15.03], [0.59, 1.78, 16.22], [2.78, 2.78, 16.4], [0.41, 4.34, 17.22], [2.97, 0.59, 17.41], [1.78, 2.97, 18.59], [4.34, 1.96, 18.78], [1.96, 0.41, 19.59], [4.15, 4.15, 19.78], [0.59, 1.78, 20.96], [2.78, 2.78, 21.15], [0.41, 4.34, 21.96], [2.97, 0.59, 22.15], [1.78, 2.97, 23.33], [4.34, 1.96, 23.52], [1.96, 0.41, 24.35], [4.16, 4.16, 24.51], [0.57, 1.79, 25.68], [2.74, 2.84, 25.88], [0.39, 4.35, 26.78], [2.94, 0.63, 26.76], [1.81, 2.87, 28.06], [4.31, 1.94, 28.37], [1.93, 0.46, 29.02], [4.23, 4.39, 29.13], [0.49, 6.71, 7.06], [2.91, 7.57, 7.03], [0.39, 9.06, 7.67], [2.87, 5.22, 7.91], [1.84, 7.7, 9.24], [4.3, 6.68, 9.29], [1.98, 5.18, 10.12], [4.17, 8.9, 10.3], [0.57, 6.52, 11.49], [2.78, 7.53, 11.66], [0.41, 9.08, 12.48], [2.97, 5.34, 12.66], [1.78, 7.71, 13.85], [4.34, 6.71, 14.03], [1.96, 5.15, 14.85], [4.15, 8.89, 15.03], [0.59, 6.52, 16.22], [2.78, 7.53, 16.4], [0.41, 9.08, 17.22], [2.97, 5.34, 17.41], [1.78, 7.71, 18.59], [4.34, 6.71, 18.78], [1.96, 5.15, 19.59], [4.15, 8.89, 19.78], [0.59, 6.52, 20.96], [2.78, 7.53, 21.15], [0.41, 9.08, 21.96], [2.97, 5.34, 22.15], [1.78, 7.71, 23.33], [4.34, 6.71, 23.52], [1.95, 5.15, 24.35], [4.15, 8.89, 24.54], [0.56, 6.52, 25.69], [2.74, 7.54, 25.89], [0.41, 9.06, 26.77], [2.91, 5.34, 26.81], [1.82, 7.62, 28.08], [4.32, 6.7, 28.4], [1.82, 5.2, 28.99], [4.29, 9.06, 29.15], [0.49, 11.46, 7.06], [2.91, 12.31, 7.03], [0.39, 13.81, 7.67], [2.87, 9.97, 7.91], [1.84, 12.44, 9.24], [4.3, 11.43, 9.29], [1.98, 9.93, 10.12], [4.17, 13.65, 10.3], [0.57, 11.26, 11.49], [2.78, 12.27, 11.66], [0.41, 13.82, 12.48], [2.97, 10.08, 12.66], [1.78, 12.45, 13.85], [4.34, 11.45, 14.03], [1.96, 9.9, 14.85], [4.15, 13.64, 15.03], [0.59, 11.27, 16.22], [2.78, 12.27, 16.4], [0.41, 13.82, 17.22], [2.97, 10.08, 17.41], [1.78, 12.45, 18.59], [4.34, 11.45, 18.78], [1.96, 9.9, 19.59], [4.15, 13.64, 19.78], [0.59, 11.27, 20.96], [2.78, 12.27, 21.15], [0.41, 13.82, 21.96], [2.97, 10.08, 22.15], [1.78, 12.45, 23.33], [4.34, 11.45, 23.52], [1.96, 9.89, 24.36], [4.17, 13.64, 24.5], [0.57, 11.25, 25.7], [2.78, 12.26, 25.86], [0.45, 13.84, 26.72], [2.94, 10.06, 26.9], [1.87, 12.4, 28.02], [4.39, 11.46, 28.3], [1.7, 9.98, 29.02], [4.28, 13.81, 29.01], [4.13, 10.12, 50.19], [2.78, 3.75, 50.62], [1.59, 12.48, 49.68], [4.69, 5.54, 49.67], [4.61, 1.33, 48.37], [3.1, 8.97, 49.32], [2.05, 7.68, 49.74], [3.83, 14.13, 49.07], [0.67, 10.96, 49.22], [3.59, 4.29, 49.33], [4.31, 8.27, 48.43], [1.48, 0.95, 48.87], [2.23, 13.7, 48.73], [0.65, 6.88, 48.82], [4.4, 3.0, 48.47], [2.01, 10.03, 48.59], [2.63, 4.8, 48.0], [4.65, 11.51, 47.74], [2.25, 13.37, 47.06], [0.38, 6.28, 47.16], [4.44, 1.01, 46.4], [2.08, 8.1, 46.24], [2.71, 4.19, 46.37], [0.34, 11.17, 46.16], [4.39, 9.73, 45.69], [1.9, 2.58, 45.96], [3.42, 13.77, 45.83], [1.15, 6.78, 45.78], [1.95, 10.99, 45.77], [4.26, 3.73, 45.67], [0.36, 2.33, 45.37], [2.71, 9.45, 45.37], [2.13, 5.5, 45.36], [4.49, 12.5, 45.32], [0.15, 7.1, 44.47], [2.53, 14.2, 44.4], [0.16, 1.99, 43.73], [2.52, 9.08, 43.66], [2.12, 3.69, 42.81], [4.5, 10.68, 42.78], [0.33, 6.73, 42.77], [2.74, 13.86, 42.76], [1.97, 12.41, 42.38], [4.34, 5.19, 42.35], [1.16, 2.29, 42.34], [3.5, 9.41, 42.34], [4.34, 13.63, 42.32], [1.98, 6.4, 42.3], [2.73, 4.96, 41.91], [0.33, 12.08, 41.91], [4.51, 8.13, 41.9], [2.12, 0.9, 41.87], [2.52, 9.73, 41.02], [0.16, 2.6, 40.94], [2.53, 4.62, 40.28], [0.15, 11.71, 40.21], [4.49, 6.32, 39.35], [2.13, 13.31, 39.32], [2.71, 9.36, 39.31], [0.36, 2.26, 39.31], [4.35, 0.81, 38.93], [1.97, 7.82, 38.89], [3.53, 4.93, 38.88], [1.13, 12.04, 38.88], [1.97, 2.03, 38.87], [4.35, 9.04, 38.84], [0.36, 7.59, 38.46], [2.71, 0.48, 38.46], [2.13, 10.77, 38.45], [4.49, 3.53, 38.41], [0.15, 12.36, 37.56], [2.53, 5.24, 37.49], [0.16, 7.25, 36.82], [2.52, 0.11, 36.75], [2.16, 8.97, 35.82], [4.46, 1.75, 35.92], [0.33, 12.04, 35.84], [2.77, 4.91, 35.86], [2.04, 3.45, 35.46], [4.33, 10.51, 35.35], [1.18, 7.57, 35.42], [3.47, 0.48, 35.43], [4.39, 4.68, 35.52], [1.96, 11.71, 35.28], [2.73, 10.26, 34.92], [0.37, 3.13, 35.1], [4.42, 13.41, 35.0], [2.21, 6.22, 34.99], [2.36, 0.85, 34.22], [0.35, 7.94, 33.91], [2.61, 9.86, 33.29], [0.09, 2.81, 33.42], [4.43, 11.64, 31.98], [2.0, 4.4, 32.29], [2.45, 0.44, 32.51], [0.51, 7.45, 32.32], [4.41, 6.03, 32.12], [1.7, 13.25, 31.83], [3.56, 10.18, 31.86], [0.92, 3.14, 32.02], [2.05, 7.16, 31.74], [4.15, 0.14, 32.34], [0.07, 13.18, 31.3], [2.89, 5.58, 31.38], [1.82, 1.79, 31.55], [4.62, 8.76, 31.4], [4.4, 3.5, 30.97], [2.71, 10.01, 30.32]], "largest_force_eV_per_A": 0.069}, "notes_on_the_results": {"warnings": ["Alone, the slab of OsSi has states deep in its gap, as a face that isn't fully reconstructed does. Its bare levels, the dipole and the work may therefore be far from a real surface's, and so may the line-up where the crystals hardly bond.", "Alone, the slab of AlAsO₄ has states deep in its gap, as a face that isn't fully reconstructed does. Its bare levels, the dipole and the work may therefore be far from a real surface's, and so may the line-up where the crystals hardly bond.", "The joined cell has next to no gap in r²SCAN, so the offsets depend on how the states there are filled.", "Alone, the slab of AlAsO₄ has rearranged, moving an atom of O by 1.9 Å. Its bare levels are that slab's, and the work is measured against it."]}, "run_times": ["structure search with the learned potential PET-MAD and D3 (228 atoms): 578 s on 16 vCPUs (Intel Xeon).", "r²SCAN+rVV10 potentials and edges of a bulk crystal in our DFT code, 2 runs (8 to 18 atoms): 5 to 13 s each on 16 vCPUs (AMD EPYC, Intel Xeon).", "HSE06 band edges of a bulk crystal in our DFT code, 2 runs (8 to 18 atoms): 7 to 14 s each on 16 vCPUs (AMD EPYC).", "r²SCAN+rVV10 relaxation of a slab in our DFT code, 3 runs (108 to 228 atoms): 125 to 1,601 s each on 16 vCPUs (AMD EPYC, Intel Xeon).", "r²SCAN+rVV10 single point of a slab in our DFT code, 3 runs (108 to 228 atoms): 49 to 730 s each on 16 vCPUs (AMD EPYC)."]}